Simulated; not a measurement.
{"material": "P6₄22 TaSi₂(0001) on Fm-3m CaO(100)", "family": "metals on semiconductors and insulators", "design": {"substrate": "CaO", "film": "TaSi2", "fit": 1}, "method": "One abrupt interface between two stoichiometric slabs in vacuum, at 0 K, with the film strained to the substrate. Indices are on the axes of each space group's standard setting. Each crystal was relaxed beforehand in r²SCAN+rVV10 in VASP. The learned potential PET-MAD ranked its faces and endings, and with D3 chose the arrangement, and but for magnetic metals and some other magnets set the film's thinning and inner displacements and each slab's far face, which DFT holds as they are. r²SCAN+rVV10 in our DFT code (PAW, 480 eV, dipole correction) relaxed up to 6 Å on each side of the interface, and the same atoms of each slab alone, for up to three pairs of endings. The values are those of the pair with the highest work of separation less the cost of its two cuts, which is the potential's less what the bare slabs gain in DFT. Band edges are those of the unstrained bulk crystals in HSE06, plus any spin–orbit shift from r²SCAN in VASP, lined up by the atoms' potentials in each slab's middle, and followed to the interface along any field there.", "check_against_measurements": {"summary": "The barriers were compared with published measurements on 249 pairs, whatever face was measured and with a pair's two barriers related by its measured gap, and were 0.45 eV off for electrons and 0.53 for holes (root mean square), with the largest misses on wide gaps. Their differences between two substrates under one metal beat predicting none, though for electrons only narrowly without the gaps of over 5 eV, but those between two metals on one substrate didn't: they were 0.44 eV off against 0.38, though 70% of those measured at 0.2 eV or more had the right sign. The works were compared with those of 62 pairs, mostly from liquid drops on ceramics or glass and then raised by 28% (the median by which the solid metals' calculated surface energies exceed their liquids' measured surface tensions), and were 0.76 J/m² too high on average, most of all on nitrides, SiC and diamond, and their differences were worse than predicting none (1.04 against 0.54 J/m²). The dipole is unchecked. Where two metals' barriers were calculated to differ by 0.65 eV or more, the measured difference was typically a third of that, so a ranking of metals is the calculation's, and may not hold in real contacts. The 25 electron barriers that were calculated at 0.6 eV or less, with 1.5 eV or more for holes, were 0.5 eV too low on average. About a fifth of the library was added after this comparison: most of its magnets, ordered alloys and semimetals, every crystal of over 24 atoms, and those with Pr, Nd or a noble gas. Eleven electron barriers with those metals, seven of them Cr's, were then 0.77 eV off, or 0.43 without Cr on BN, which was 2.2 eV too low. Three more were stopped unfinished.", "properties": {"electron barrier": {"bar": "missed, with an error in a change of substrate of 0.63 eV, against a bar of 0.40 and 1.31 for predicting no change", "least_change_taken_as_resolved": "0.65 eV"}, "hole barrier": {"bar": "missed, with an error in a change of substrate of 0.80 eV, against a bar of 0.40 and 1.71 for predicting no change", "least_change_taken_as_resolved": "0.8 eV"}}, "failed": {"a barrier's change between two metals on one substrate": "an error of 0.44 eV, against a bar of 0.40 and 0.38 for predicting no change", "work of separation": "an error in a change of 1.04 J/m², against a bar of 0.45 and 0.54 for predicting no change"}}, "known_limit": "Against measurements of liquid metals on crystals with a gap, this method's works of separation did worse than predicting no change. They are those of ideal, clean faces, and can be many times the measured ones, above all on diamond, SiC and nitrides. Our DFT code often warns that a k-mesh, which is shifted off Γ, lacks the crystal's symmetry. For 107 bulk crystals with that warning, the HSE06 gaps were within 0.1 eV of VASP's. Its effect on the slabs is untested.", "warnings": ["Nothing tests how far the two crystals would react in time, or whether this interface could be grown. Other faces, endings or oxygen contents can give very different values."], "substrate": {"formula": "CaO", "space_group": "Fm-3m", "lattice_lengths_A": [4.793, 4.793, 4.793], "face": "(100)", "cells_in_the_ending": 1, "outer_planes_before_relaxing": "CaO, CaO at 2.4 Å", "on_the_relaxed_bare_face": "each element's outermost atom lies at a depth of 0.0 Å for Ca and 0.0 Å for O", "hse06_gap_eV": 5.31, "r2scan_rvv10_gap_without_spin_orbit_coupling_eV": 4.16, "spin_orbit_coupling_included": false, "bare_ionisation_energy_eV": 5.2, "bare_electron_affinity_eV": -0.12}, "film": {"formula": "TaSi2", "space_group": "P6_422", "lattice_lengths_A": [4.767, 4.767, 6.553], "face": "(0001)", "cells_in_the_ending": 1, "outer_planes_before_relaxing": "TaSi₂, TaSi₂ at 2.2 Å", "on_the_relaxed_bare_face": "each element's outermost atom lies at a depth of 0.0 Å for Si and 0.2 Å for Ta", "note": "The lattice lengths are the unstrained crystal's, and the bare levels the strained film's.", "bare_work_function_eV": 4.24}, "fit": "3 cells of TaSi₂(0001) on 5 of CaO(100), with [11-20] along [001], in 57.4 Å² and 134 atoms; the film is strained by +0.5% and −3.2% in the plane and +0.7% along its normal", "values": {"electron_barrier_eV": 1.43, "hole_barrier_eV": 3.88, "work_of_separation_J_per_m2": 1.05, "shortest_distance_across_A": 2.06, "interface_dipole_eV": 2.93}, "standard_errors": {}, "definitions": {"electron_barrier_eV": "The substrate's conduction edge less the Fermi level.", "hole_barrier_eV": "The Fermi level less the substrate's valence edge.", "work_of_separation_J_per_m2": "The energy to part the interface into two relaxed slabs, with the film still strained.", "shortest_distance_across_A": "The shortest distance between an atom of the substrate and one of the film.", "interface_dipole_eV": "How far joining raises the film's levels against the substrate's, from where a common vacuum level puts them."}, "search": ["the learned potential PET-MAD, with D3's dispersion, relaxed 32 placings, and has a work of separation of 1.33 J/m² for this one", "CaO ends, before relaxing and in one cell of its face, in CaO, CaO at 2.4 Å", "TaSi₂ ends, before relaxing and in one cell of its face, in TaSi₂, TaSi₂ at 2.2 Å", "TaSi₂ is chiral, and the search may have laid it in either hand"], "other_endings": [], "bonding": "shortest distance across 2.06 Å (Ta–O, the film's atom first); contacts within 1.17 times their covalent radii and 0.7 Å of both atoms' shortest: Ta–O 3.5 per nm² at 2.06 Å, Si–Ca 10.4 per nm² at 2.94–3.21 Å, Ta–Ca 1.7 per nm² at 3.28 Å", "structure": {"cell_A": [[3.389, 3.389, 0.0], [-10.168, 6.778, 0.0], [0.0, 0.0, 44.8]], "symbols": "Ca O Ca O Ca O Ca O Ca O Ca O Ca O Ca O Ca O Ca O Ca O Ca O Ca O Ca O Ca O Ca O Ca O Ca O Ca O Ca O Ca O Ca O Ca O Ca O Ca O Ca O Ca O Ca O Ca O Ca O Ca O Ca O Ca O Ca O Ca O Ca O Ca O Ca O Ca O Ca O Ta Si Si Ta Si Si Ta Si Si Ta Si Si Ta Si Si Ta Si Si Ta Si Si Ta Si Si Ta Si Si Ta Si Si Ta Si Si Ta Si Si Ta Si Si Ta Si Si Ta Si Si Ta Si Si Ta Si Si Ta Si Si", "substrate_atoms": 80, "positions_from_the_learned_potential_A": [[-5.08, 8.47, 7.06], [-6.78, 6.78, 7.1], [-6.78, 6.78, 9.43], [-5.08, 8.47, 9.44], [-5.08, 8.47, 11.82], [-6.78, 6.78, 11.82], [-6.78, 6.78, 14.22], [-5.08, 8.47, 14.22], [-5.08, 8.47, 16.62], [-6.78, 6.78, 16.62], [-6.78, 6.78, 19.01], [-5.08, 8.47, 19.01], [-5.08, 8.47, 21.31], [-6.78, 6.78, 21.33], [-6.77, 6.78, 23.71], [-5.08, 8.48, 23.51], [-1.69, 5.08, 7.06], [-3.39, 3.39, 7.1], [-3.39, 3.39, 9.43], [-1.7, 5.08, 9.44], [-1.69, 5.08, 11.82], [-3.39, 3.39, 11.82], [-3.39, 3.39, 14.22], [-1.69, 5.08, 14.22], [-1.69, 5.08, 16.62], [-3.39, 3.39, 16.62], [-3.39, 3.39, 19.01], [-1.69, 5.08, 19.01], [-1.7, 5.09, 21.43], [-3.34, 3.34, 21.6], [-3.62, 3.61, 24.11], [-1.99, 5.36, 24.56], [-5.08, 5.08, 7.06], [-3.39, 6.78, 7.1], [-3.39, 6.78, 9.43], [-5.08, 5.08, 9.44], [-5.08, 5.08, 11.82], [-3.39, 6.78, 11.82], [-3.39, 6.78, 14.22], [-5.08, 5.08, 14.22], [-5.08, 5.08, 16.62], [-3.39, 6.78, 16.62], [-3.39, 6.78, 19.01], [-5.08, 5.08, 19.01], [-5.09, 5.09, 21.38], [-3.34, 6.72, 21.38], [-3.54, 6.93, 23.82], [-5.13, 5.12, 23.6], [-8.47, 8.47, 7.06], [-6.78, 10.16, 7.1], [-6.78, 10.17, 9.43], [1.69, 1.69, 9.44], [1.69, 1.69, 11.82], [-10.17, 6.78, 11.82], [3.39, 3.39, 14.22], [1.69, 1.69, 14.22], [1.69, 1.69, 16.62], [-10.17, 6.78, 16.62], [3.39, 3.39, 19.01], [1.69, 1.69, 19.01], [-8.47, 8.47, 21.38], [-0.05, 0.06, 21.38], [-6.62, 10.02, 23.83], [-8.42, 8.44, 23.6], [-1.69, 1.69, 7.06], [-0.0, 3.39, 7.1], [0.0, 3.39, 9.43], [-1.7, 1.69, 9.44], [-1.69, 1.69, 11.82], [0.0, 3.39, 11.82], [0.0, 3.39, 14.22], [-1.69, 1.69, 14.22], [-1.69, 1.69, 16.62], [0.0, 3.39, 16.62], [-0.0, 3.39, 19.01], [-1.69, 1.69, 19.01], [-1.68, 1.69, 21.44], [-0.05, 3.44, 21.61], [0.22, 3.17, 24.11], [-1.41, 1.41, 24.56], [0.54, 2.81, 37.63], [3.11, 3.57, 37.74], [-2.04, 2.05, 37.73], [-0.03, 5.07, 35.52], [1.9, 3.14, 35.52], [-0.82, 2.48, 35.52], [-1.15, 1.11, 33.36], [1.53, 1.9, 33.34], [-0.45, 3.72, 33.34], [0.55, 2.81, 31.11], [3.14, 3.5, 31.16], [-2.05, 2.12, 31.18], [-0.02, 5.07, 29.04], [1.91, 3.17, 28.9], [-0.83, 2.43, 28.95], [-1.18, 1.17, 26.6], [1.53, 1.86, 26.71], [-0.36, 3.71, 26.91], [-5.11, 8.46, 37.63], [-5.92, 5.83, 37.74], [-7.69, 7.7, 37.73], [-9.06, 7.33, 35.52], [-7.14, 5.4, 35.52], [-6.47, 8.12, 35.52], [-6.8, 6.76, 33.36], [-4.11, 7.55, 33.34], [-6.1, 9.37, 33.34], [-5.11, 8.46, 31.14], [-5.89, 5.77, 31.16], [-7.71, 7.76, 31.16], [-9.05, 7.34, 28.99], [-7.13, 5.37, 29.01], [-6.47, 8.15, 29.01], [-6.8, 6.76, 26.97], [-4.2, 7.54, 26.77], [-6.01, 9.37, 26.77], [-3.98, 3.94, 37.63], [-1.4, 4.7, 37.74], [-3.17, 6.57, 37.73], [-4.54, 6.2, 35.52], [-2.62, 4.27, 35.52], [-5.34, 3.61, 35.52], [-2.28, 5.63, 33.36], [-2.98, 3.03, 33.34], [-4.97, 4.85, 33.34], [-3.98, 3.93, 31.11], [-1.38, 4.63, 31.18], [-3.19, 6.63, 31.15], [-4.55, 6.18, 28.99], [-2.59, 4.31, 28.96], [-5.34, 3.57, 28.89], [-2.24, 5.58, 26.6], [-3.06, 3.04, 26.92], [-4.95, 4.88, 26.72]], "relaxed_positions_A": [[-5.08, 8.47, 7.06], [-6.78, 6.78, 7.1], [-6.78, 6.78, 9.43], [-5.08, 8.47, 9.44], [-5.08, 8.47, 11.82], [-6.78, 6.78, 11.82], [-6.78, 6.78, 14.22], [-5.08, 8.47, 14.22], [-5.08, 8.47, 16.62], [-6.78, 6.78, 16.62], [-6.78, 6.78, 19.01], [-5.08, 8.47, 19.01], [-5.08, 8.47, 21.33], [-6.78, 6.78, 21.33], [-6.78, 6.78, 23.77], [-5.09, 8.47, 23.53], [-1.69, 5.08, 7.06], [-3.39, 3.39, 7.1], [-3.39, 3.39, 9.43], [-1.7, 5.08, 9.44], [-1.69, 5.08, 11.82], [-3.39, 3.39, 11.82], [-3.39, 3.39, 14.22], [-1.69, 5.08, 14.22], [-1.69, 5.08, 16.62], [-3.39, 3.39, 16.62], [-3.39, 3.39, 19.01], [-1.69, 5.08, 19.01], [-1.71, 5.09, 21.44], [-3.34, 3.34, 21.57], [-3.61, 3.58, 24.11], [-1.98, 5.32, 24.53], [-5.08, 5.08, 7.06], [-3.39, 6.78, 7.1], [-3.39, 6.78, 9.43], [-5.08, 5.08, 9.44], [-5.08, 5.08, 11.82], [-3.39, 6.78, 11.82], [-3.39, 6.78, 14.22], [-5.08, 5.08, 14.22], [-5.08, 5.08, 16.62], [-3.39, 6.78, 16.62], [-3.39, 6.78, 19.01], [-5.08, 5.08, 19.01], [-5.1, 5.08, 21.38], [-3.35, 6.72, 21.36], [-3.56, 6.9, 23.81], [-5.15, 5.09, 23.58], [-8.47, 8.47, 7.06], [-6.78, 10.16, 7.1], [-6.78, 10.17, 9.43], [1.69, 1.69, 9.44], [1.69, 1.69, 11.82], [-10.17, 6.78, 11.82], [3.39, 3.39, 14.22], [1.69, 1.69, 14.22], [1.69, 1.69, 16.62], [-10.17, 6.78, 16.62], [3.39, 3.39, 19.01], [1.69, 1.69, 19.01], [-8.46, 8.47, 21.38], [-0.04, 0.06, 21.36], [-6.61, 10.04, 23.81], [-8.41, 8.46, 23.58], [-1.69, 1.69, 7.06], [-0.0, 3.39, 7.1], [0.0, 3.39, 9.43], [-1.7, 1.69, 9.44], [-1.69, 1.69, 11.82], [0.0, 3.39, 11.82], [0.0, 3.39, 14.22], [-1.69, 1.69, 14.22], [-1.69, 1.69, 16.62], [0.0, 3.39, 16.62], [0.0, 3.39, 19.01], [-1.69, 1.69, 19.01], [-1.68, 1.69, 21.44], [-0.05, 3.44, 21.57], [0.21, 3.19, 24.11], [-1.42, 1.45, 24.53], [0.55, 2.82, 37.72], [3.12, 3.57, 37.82], [-2.03, 2.06, 37.82], [-0.02, 5.07, 35.61], [1.91, 3.15, 35.61], [-0.81, 2.48, 35.61], [-1.14, 1.12, 33.44], [1.54, 1.9, 33.43], [-0.44, 3.72, 33.43], [0.56, 2.83, 31.2], [3.15, 3.52, 31.21], [-2.05, 2.12, 31.24], [-0.02, 5.07, 29.1], [1.91, 3.18, 28.92], [-0.82, 2.43, 29.0], [-1.2, 1.21, 26.57], [1.51, 1.78, 26.68], [-0.31, 3.72, 26.95], [-5.1, 8.46, 37.72], [-5.92, 5.83, 37.82], [-7.68, 7.71, 37.82], [-9.05, 7.33, 35.61], [-7.13, 5.41, 35.61], [-6.46, 8.13, 35.61], [-6.79, 6.77, 33.44], [-4.11, 7.55, 33.43], [-6.09, 9.37, 33.43], [-5.1, 8.46, 31.23], [-5.88, 5.77, 31.22], [-7.7, 7.76, 31.22], [-9.03, 7.35, 29.04], [-7.13, 5.36, 29.05], [-6.46, 8.17, 29.05], [-6.79, 6.76, 27.05], [-4.22, 7.51, 26.75], [-5.98, 9.4, 26.75], [-3.97, 3.94, 37.72], [-1.4, 4.7, 37.82], [-3.16, 6.58, 37.82], [-4.54, 6.2, 35.61], [-2.61, 4.28, 35.61], [-5.33, 3.61, 35.61], [-2.27, 5.64, 33.44], [-2.98, 3.03, 33.43], [-4.96, 4.85, 33.43], [-3.98, 3.93, 31.2], [-1.37, 4.63, 31.24], [-3.18, 6.62, 31.21], [-4.56, 6.18, 29.04], [-2.6, 4.33, 29.0], [-5.33, 3.58, 28.92], [-2.21, 5.55, 26.57], [-3.1, 3.04, 26.95], [-4.92, 4.97, 26.68]], "largest_force_eV_per_A": 0.031}, "run_times": ["structure search with the learned potential PET-MAD and D3 (134 atoms): 251 s on 16 vCPUs (AMD EPYC).", "r²SCAN+rVV10 potentials and edges of a bulk crystal in our DFT code (2 atoms): 4 s on 16 vCPUs (AMD EPYC).", "HSE06 band edges of a bulk crystal in our DFT code (2 atoms): 9 s on 16 vCPUs (AMD EPYC).", "r²SCAN+rVV10 relaxation of a slab in our DFT code, 3 runs (54 to 134 atoms): 42 to 482 s each on 16 vCPUs (AMD EPYC).", "r²SCAN+rVV10 single point of a slab in our DFT code, 3 runs (54 to 134 atoms): 40 to 501 s each on 16 vCPUs (AMD EPYC, Intel Xeon)."]}